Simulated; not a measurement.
{"formula": "La10Sn3As3", "space_group": "P-62m", "property": "Bader charges", "method": {"name": "r²SCAN, with Bader's analysis of the density", "program": "our DFT code", "known_error": "In our tests on over 100 crystals, our DFT code's and VASP's mean charges of an element differed by 0.01 e in the median, and by about 0.3 e at most, in perchlorates, where our DFT code's match a calculation with all the electrons."}, "notes": ["Sites are numbered by element in the order of the structure's list, and are given only where an element's atoms differ by 0.05 e or more.", "A Bader charge is not an oxidation state: in a salt it's usually smaller, and in an alloy it also counts how the atoms share the space.", "Our own script averages the atoms' charges, and gives any maximum of the density on a bond between two like atoms of a non-metal or metalloid to those atoms.", "Electrons between the atoms, as in an electride, count as an atom's unless the density has a maximum there.", "The values leave out spin–orbit coupling."], "caution": "The crystal's structure or ground state is in some doubt; see the notes after the results.", "structure": {"cell": {"a": 9.319, "c": 6.742}, "sites": [["La", "3f", 0.2545, 0, 0], ["La", "3g", 0.7504, 0, 0.5], ["La", "4h", "1/3", "2/3", 0.272], ["Sn", "3f", 0.6116, 0, 0], ["As", "3g", 0.3763, 0, 0.5]], "relaxed_in": "r²SCAN", "starting_structure": "a guess, made by putting other elements into a known structure and scaling its cell"}, "values": {"mean_charges_e": {"La": 1.13, "Sn": -1.87, "As": -1.76}, "charges_of_unlike_sites_e": {"La1": 1.19, "La2": 1.13, "La3": 1.1}, "mean_basin_volumes_Å3": {"La": 27.6, "Sn": 40.5, "As": 34.4}, "electrons_outside_the_atoms_per_formula_unit": 0.42}, "ground_state": {"method": "r²SCAN", "program": "our DFT code", "energy_above_hull_meV_per_atom": 78, "magnetic_order": "ferromagnetic", "kind_of_order_is_decided_in_this_method": false}, "notes_on_the_results": {"notes": ["The density has maxima away from the nuclei, whose 0.42 electrons per formula unit belong to no atom.", "The remaining notes are on the crystal's structure and ground state.", "The magnetic order is undecided, since the lowest states are too close to rank with confidence. DFT often gives a metal weak moments that the real one lacks, so this one's may not be real."]}, "run_times": {"this_property": ["Our DFT code, r²SCAN single point with Bader charges (16 atoms, 216 k-points, spin-polarised): 62 s on 16 vCPUs (AMD EPYC)."]}}